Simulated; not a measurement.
{"material": "R-3m KTbS₂(10-14) on F-43m CdSe(110)", "family": "junctions of semiconductors and insulators", "design": {"substrate": "CdSe F-43m", "film": "KTbS2", "fit": 1}, "method": "One abrupt interface between two stoichiometric slabs in vacuum, at 0 K, with the film strained to the substrate. Indices are on the axes of each space group's standard setting. Each crystal was relaxed beforehand in r²SCAN+rVV10 in VASP. The learned potential PET-MAD ranked its faces and endings, and with D3 chose the arrangement, and but for magnetic metals and some other magnets set the film's thinning and inner displacements and each slab's far face, which DFT holds as they are. r²SCAN+rVV10 in our DFT code (PAW, 480 eV, dipole correction) relaxed up to 6 Å on each side of the interface, and the same atoms of each slab alone, for up to three pairs of endings. The values are those of the pair with the highest work of separation less the cost of its two cuts, which is the potential's less what the bare slabs gain in DFT. Band edges are those of the unstrained bulk crystals in HSE06, plus any spin–orbit shift from r²SCAN in VASP, lined up by the atoms' potentials in each slab's middle, and followed to the interface along any field there.", "check_against_measurements": {"summary": "The valence offsets were compared with published measurements on 103 pairs, whatever face was measured, and the conduction offsets on 40, many of them derived from measured gaps. They were 0.91 and 0.93 eV off (root mean square). Half of the valence offsets were within 0.38 eV, but 19 missed by over 1 eV, and the worst by 3.9 eV. Sorted afterwards, those with a face that is said to be made neutral by a partly filled plane, or with a warning of a field, did no better than predicting no change, and those with a gap of over 6 eV were about 1.2 eV off. The work and the dipole are unchecked. About a fifth of the library was added after this comparison: most of its magnets, ordered alloys and semimetals, every crystal of over 24 atoms, and those with Pr, Nd or a noble gas.", "properties": {"valence offset": {"bar": "missed, with a mean error in a change of 0.92 eV, against a bar of 0.35 and 1.76 for predicting no change", "least_change_taken_as_resolved": "0.95 eV"}, "conduction offset": {"bar": "missed, with a mean error in a change of 0.70 eV, against a bar of 0.35 and 1.42 for predicting no change", "least_change_taken_as_resolved": "0.95 eV"}}}, "known_limit": "Where our DFT code holds a lanthanide's 4f shell in the core, it uses pslibrary's PAW files with an added f projector. That projector was set by agreement with VASP, so a repeat in VASP isn't wholly independent. Our DFT code often warns that a k-mesh, which is shifted off Γ, lacks the crystal's symmetry. For 107 bulk crystals with that warning, the HSE06 gaps were within 0.1 eV of VASP's. Its effect on the slabs is untested.", "warnings": ["The 4f electrons of Tb are held in the core, as for a trivalent atom, by pslibrary's PAW files with an added f projector that was set by agreement with VASP.", "Nothing tests how far the two crystals would react in time, or whether this interface could be grown. Other faces, endings or oxygen contents can give very different values."], "substrate": {"formula": "CdSe", "space_group": "F-43m", "lattice_lengths_A": [6.111, 6.111, 6.111], "face": "(110)", "cells_in_the_ending": 1, "outer_planes_before_relaxing": "CdSe, CdSe at 2.2 Å", "on_the_relaxed_bare_face": "each element's outermost atom lies at a depth of 0.0 Å for Se and 0.7 Å for Cd", "hse06_gap_eV": 1.39, "r2scan_rvv10_gap_without_spin_orbit_coupling_eV": 1.01, "spin_orbit_coupling_included": true, "bare_ionisation_energy_eV": 6.18, "bare_electron_affinity_eV": 4.79}, "film": {"formula": "KTbS2", "space_group": "R-3m", "lattice_lengths_A": [4.038, 4.038, 21.829], "face": "(10-14)", "cells_in_the_ending": 1, "outer_planes_before_relaxing": "KTbS, S at 0.4 Å, KTbS at 3.1 Å", "on_the_relaxed_bare_face": "each element's outermost atom lies at a depth of 0.0 Å for K, 0.0 Å for S and 0.4 Å for Tb", "note": "The lattice lengths are the unstrained crystal's, and the bare levels the strained film's.", "hse06_gap_eV": 3.14, "r2scan_rvv10_gap_without_spin_orbit_coupling_eV": 2.6, "spin_orbit_coupling_included": true, "bare_ionisation_energy_eV": 5.4, "bare_electron_affinity_eV": 2.26}, "fit": "3 cells of KTbS₂(10-14) on 4 of CdSe(110), with [20-2-1] along [1-10], in 105.6 Å² and 172 atoms; the film is strained by +0.9% and +0.0% in the plane and +0.1% along its normal", "values": {"valence_offset_eV": -0.35, "conduction_offset_eV": 1.4, "work_of_separation_J_per_m2": 0.52, "shortest_distance_across_A": 2.6, "interface_dipole_eV": -1.14, "alignment": "straddling (type I), with the lower conduction edge in CdSe and the higher valence edge in CdSe"}, "standard_errors": {}, "definitions": {"valence_offset_eV": "The film's valence edge less the substrate's.", "conduction_offset_eV": "The film's conduction edge less the substrate's.", "work_of_separation_J_per_m2": "The energy to part the interface into two relaxed slabs, with the film still strained.", "shortest_distance_across_A": "The shortest distance between an atom of the substrate and one of the film.", "interface_dipole_eV": "How far joining raises the film's levels against the substrate's, from where a common vacuum level puts them."}, "search": ["the learned potential PET-MAD, with D3's dispersion, relaxed 32 placings, and has a work of separation of 0.55 J/m² for this one", "CdSe ends, before relaxing and in one cell of its face, in CdSe, CdSe at 2.2 Å", "KTbS₂ ends, before relaxing and in one cell of its face, in KTbS, S at 0.4 Å, KTbS at 3.1 Å", "the potential has no spin, and was given Y in place of Tb"], "other_endings": [], "bonding": "shortest distance across 2.60 Å (S–Cd, the film's atom first); contacts within 1.17 times their covalent radii and 0.7 Å of both atoms' shortest: S–Cd 1.9 per nm² at 2.60 Å, Tb–Se 1.9 per nm² at 2.93–2.94 Å, K–Se 1.9 per nm² at 3.06–3.07 Å", "structure": {"cell_A": [[8.642, 0.0, 0.0], [0.0, 12.222, 0.0], [0.0, 0.0, 56.0]], "symbols": "Cd Se Cd Se Cd Se Cd Se Cd Se Cd Se Cd Se Cd Se Cd Se Cd Se Cd Se Cd Se Cd Se Cd Se Cd Se Cd Se Cd Se Cd Se Cd Se Cd Se Cd Se Cd Se Cd Se Cd Se Cd Se Cd Se Cd Se Cd Se Cd Se Cd Se Cd Se Cd Se Cd Se Cd Se Cd Se Cd Se Cd Se Cd Se Cd Se Cd Se Cd Se Cd Se Cd Se Cd Se S K Tb S S K Tb S S K Tb S S K Tb S S K Tb S S K Tb S S K Tb S S K Tb S S K Tb S S K Tb S S K Tb S S K Tb S S K Tb S S K Tb S S K Tb S S K Tb S S K Tb S S K Tb S S K Tb S S K Tb S S K Tb S", "substrate_atoms": 88, "positions_from_the_learned_potential_A": [[0.0, 0.48, 7.53], [2.17, 1.69, 6.8], [2.17, 3.07, 9.02], [0.0, 4.6, 9.19], [0.01, 0.04, 11.35], [2.16, 1.57, 11.26], [2.16, 3.06, 13.45], [0.0, 4.58, 13.45], [0.0, 0.0, 15.61], [2.16, 1.53, 15.61], [2.16, 3.06, 17.77], [0.0, 4.58, 17.77], [0.0, 0.0, 19.93], [2.16, 1.53, 19.93], [2.16, 3.06, 22.09], [0.0, 4.58, 22.09], [8.62, 12.12, 24.32], [2.16, 1.38, 24.15], [2.11, 2.99, 26.19], [0.07, 4.62, 26.31], [8.6, 0.43, 28.62], [2.2, 1.75, 28.46], [0.0, 6.59, 7.53], [2.17, 7.8, 6.8], [2.17, 9.18, 9.02], [0.0, 10.71, 9.19], [0.01, 6.15, 11.35], [2.16, 7.68, 11.26], [2.16, 9.17, 13.45], [0.0, 10.69, 13.45], [0.0, 6.11, 15.61], [2.16, 7.64, 15.61], [2.16, 9.17, 17.77], [0.0, 10.69, 17.77], [0.0, 6.11, 19.93], [2.16, 7.64, 19.93], [2.16, 9.17, 22.09], [0.0, 10.69, 22.09], [0.02, 6.2, 24.19], [2.17, 7.74, 24.3], [2.07, 9.19, 26.52], [8.61, 10.81, 26.67], [0.05, 5.85, 28.63], [2.08, 7.58, 28.59], [4.33, 0.48, 7.53], [6.49, 1.69, 6.8], [6.49, 3.07, 9.02], [4.32, 4.6, 9.19], [4.33, 0.04, 11.35], [6.49, 1.57, 11.26], [6.48, 3.06, 13.45], [4.32, 4.58, 13.45], [4.32, 0.0, 15.61], [6.48, 1.53, 15.61], [6.48, 3.06, 17.77], [4.32, 4.58, 17.77], [4.32, 0.0, 19.93], [6.48, 1.53, 19.93], [6.48, 3.06, 22.09], [4.32, 4.58, 22.09], [4.33, 12.1, 24.32], [6.47, 1.45, 24.21], [6.54, 3.2, 26.15], [4.28, 4.52, 26.16], [4.41, 0.51, 28.15], [6.47, 2.0, 28.49], [4.33, 6.59, 7.53], [6.49, 7.8, 6.8], [6.49, 9.18, 9.02], [4.32, 10.71, 9.19], [4.33, 6.15, 11.35], [6.49, 7.68, 11.26], [6.48, 9.17, 13.45], [4.32, 10.69, 13.45], [4.32, 6.11, 15.61], [6.48, 7.64, 15.61], [6.48, 9.17, 17.77], [4.32, 10.69, 17.77], [4.32, 6.11, 19.93], [6.48, 7.64, 19.93], [6.48, 9.17, 22.09], [4.32, 10.69, 22.09], [4.33, 6.22, 24.15], [6.5, 7.72, 24.32], [6.56, 9.14, 26.58], [4.34, 10.65, 26.58], [4.22, 6.32, 27.98], [6.48, 7.4, 28.59], [2.12, 8.72, 49.2], [8.27, 6.69, 49.19], [3.85, 6.69, 48.83], [5.77, 8.72, 48.86], [3.97, 10.76, 46.2], [1.5, 8.73, 46.12], [5.89, 8.72, 46.12], [7.73, 6.69, 45.94], [5.86, 8.72, 43.35], [3.41, 6.69, 43.17], [7.74, 6.69, 43.17], [0.97, 8.74, 42.99], [7.75, 10.76, 40.4], [5.3, 8.73, 40.22], [0.98, 8.73, 40.22], [2.85, 6.7, 40.05], [0.99, 8.72, 37.46], [7.19, 6.69, 37.28], [2.87, 6.69, 37.28], [4.74, 8.74, 37.1], [2.86, 10.77, 34.53], [0.43, 8.73, 34.39], [4.71, 8.73, 34.36], [6.61, 6.69, 34.2], [4.75, 8.78, 31.68], [2.31, 6.73, 31.51], [6.63, 6.81, 31.44], [8.46, 8.77, 31.42], [2.12, 0.58, 49.2], [8.27, 10.76, 49.19], [3.85, 10.76, 48.83], [5.77, 0.58, 48.86], [3.97, 2.61, 46.2], [1.5, 0.58, 46.12], [5.89, 0.57, 46.12], [7.73, 10.76, 45.94], [5.86, 0.57, 43.35], [3.41, 10.76, 43.17], [7.74, 10.76, 43.17], [0.97, 0.59, 42.99], [7.75, 2.61, 40.4], [5.3, 0.58, 40.22], [0.98, 0.58, 40.22], [2.85, 10.77, 40.05], [0.99, 0.57, 37.46], [7.19, 10.76, 37.28], [2.87, 10.76, 37.28], [4.74, 0.59, 37.1], [2.87, 2.63, 34.52], [0.45, 0.57, 34.3], [4.7, 0.59, 34.31], [6.61, 10.79, 34.29], [4.77, 0.51, 31.55], [2.32, 10.63, 30.91], [6.67, 10.7, 31.66], [8.46, 0.48, 31.23], [2.12, 4.65, 49.2], [8.27, 2.61, 49.19], [3.85, 2.61, 48.83], [5.77, 4.65, 48.86], [3.97, 6.69, 46.2], [1.5, 4.65, 46.12], [5.89, 4.65, 46.12], [7.73, 2.61, 45.94], [5.86, 4.65, 43.35], [3.41, 2.62, 43.17], [7.74, 2.62, 43.17], [0.97, 4.66, 42.99], [7.75, 6.68, 40.4], [5.3, 4.65, 40.22], [0.98, 4.65, 40.22], [2.85, 2.63, 40.05], [0.99, 4.65, 37.46], [7.19, 2.62, 37.28], [2.87, 2.62, 37.28], [4.74, 4.66, 37.1], [2.87, 6.68, 34.55], [0.42, 4.67, 34.26], [4.76, 4.66, 34.3], [6.63, 2.61, 34.1], [4.78, 4.68, 31.55], [2.32, 2.67, 31.39], [6.59, 2.61, 31.34], [8.44, 4.72, 30.97]], "relaxed_positions_A": [[0.0, 0.48, 7.53], [2.17, 1.69, 6.8], [2.17, 3.07, 9.02], [0.0, 4.6, 9.19], [0.01, 0.04, 11.35], [2.16, 1.57, 11.26], [2.16, 3.06, 13.45], [0.0, 4.58, 13.45], [0.0, 0.0, 15.61], [2.16, 1.53, 15.61], [2.16, 3.06, 17.77], [0.0, 4.58, 17.77], [0.0, 0.0, 19.93], [2.16, 1.53, 19.93], [2.16, 3.06, 22.09], [0.0, 4.58, 22.09], [8.62, 12.11, 24.35], [2.16, 1.36, 24.13], [2.13, 2.97, 26.17], [0.08, 4.6, 26.28], [8.61, 0.44, 28.64], [2.21, 1.76, 28.45], [0.0, 6.59, 7.53], [2.17, 7.8, 6.8], [2.17, 9.18, 9.02], [0.0, 10.71, 9.19], [0.01, 6.15, 11.35], [2.16, 7.68, 11.26], [2.16, 9.17, 13.45], [0.0, 10.69, 13.45], [0.0, 6.11, 15.61], [2.16, 7.64, 15.61], [2.16, 9.17, 17.77], [0.0, 10.69, 17.77], [0.0, 6.11, 19.93], [2.16, 7.64, 19.93], [2.16, 9.17, 22.09], [0.0, 10.69, 22.09], [0.02, 6.21, 24.2], [2.16, 7.75, 24.3], [2.09, 9.2, 26.54], [8.61, 10.8, 26.68], [0.04, 5.82, 28.61], [2.08, 7.57, 28.58], [4.33, 0.48, 7.53], [6.49, 1.69, 6.8], [6.49, 3.07, 9.02], [4.32, 4.6, 9.19], [4.33, 0.04, 11.35], [6.49, 1.57, 11.26], [6.48, 3.06, 13.45], [4.32, 4.58, 13.45], [4.32, 0.0, 15.61], [6.48, 1.53, 15.61], [6.48, 3.06, 17.77], [4.32, 4.58, 17.77], [4.32, 0.0, 19.93], [6.48, 1.53, 19.93], [6.48, 3.06, 22.09], [4.32, 4.58, 22.09], [4.34, 12.09, 24.35], [6.47, 1.43, 24.2], [6.54, 3.2, 26.14], [4.28, 4.52, 26.15], [4.42, 0.47, 28.36], [6.49, 1.99, 28.46], [4.33, 6.59, 7.53], [6.49, 7.8, 6.8], [6.49, 9.18, 9.02], [4.32, 10.71, 9.19], [4.33, 6.15, 11.35], [6.49, 7.68, 11.26], [6.48, 9.17, 13.45], [4.32, 10.69, 13.45], [4.32, 6.11, 15.61], [6.48, 7.64, 15.61], [6.48, 9.17, 17.77], [4.32, 10.69, 17.77], [4.32, 6.11, 19.93], [6.48, 7.64, 19.93], [6.48, 9.17, 22.09], [4.32, 10.69, 22.09], [4.32, 6.24, 24.16], [6.5, 7.73, 24.32], [6.55, 9.15, 26.59], [4.35, 10.68, 26.64], [4.22, 6.29, 28.02], [6.49, 7.37, 28.56], [2.11, 8.71, 49.2], [8.25, 6.67, 49.19], [3.84, 6.67, 48.83], [5.75, 8.71, 48.86], [3.96, 10.75, 46.19], [1.49, 8.71, 46.12], [5.87, 8.71, 46.12], [7.71, 6.67, 45.94], [5.85, 8.71, 43.35], [3.4, 6.68, 43.17], [7.72, 6.68, 43.17], [0.95, 8.72, 42.99], [7.73, 10.74, 40.4], [5.29, 8.71, 40.22], [0.97, 8.71, 40.22], [2.84, 6.69, 40.04], [0.98, 8.71, 37.45], [7.17, 6.68, 37.27], [2.85, 6.68, 37.27], [4.72, 8.72, 37.09], [2.85, 10.76, 34.5], [0.42, 8.73, 34.4], [4.7, 8.71, 34.35], [6.6, 6.67, 34.19], [4.74, 8.76, 31.65], [2.31, 6.71, 31.51], [6.63, 6.8, 31.44], [8.47, 8.74, 31.42], [2.11, 0.56, 49.2], [8.25, 10.75, 49.19], [3.84, 10.75, 48.83], [5.75, 0.56, 48.86], [3.96, 2.6, 46.19], [1.49, 0.56, 46.12], [5.87, 0.56, 46.12], [7.71, 10.75, 45.94], [5.85, 0.56, 43.35], [3.4, 10.75, 43.17], [7.72, 10.75, 43.17], [0.95, 0.57, 42.99], [7.73, 2.6, 40.4], [5.29, 0.57, 40.22], [0.97, 0.56, 40.22], [2.84, 10.76, 40.04], [0.98, 0.56, 37.45], [7.17, 10.75, 37.27], [2.85, 10.75, 37.27], [4.72, 0.57, 37.09], [2.85, 2.62, 34.5], [0.44, 0.55, 34.31], [4.68, 0.57, 34.3], [6.59, 10.78, 34.26], [4.75, 0.49, 31.48], [2.31, 10.61, 30.98], [6.68, 10.67, 31.64], [8.48, 0.47, 31.24], [2.11, 4.64, 49.2], [8.25, 2.6, 49.19], [3.84, 2.6, 48.83], [5.75, 4.64, 48.86], [3.96, 6.67, 46.19], [1.49, 4.64, 46.12], [5.87, 4.63, 46.12], [7.71, 2.6, 45.94], [5.85, 4.63, 43.35], [3.4, 2.6, 43.17], [7.72, 2.6, 43.17], [0.95, 4.65, 42.99], [7.73, 6.67, 40.4], [5.29, 4.64, 40.22], [0.97, 4.64, 40.22], [2.84, 2.61, 40.04], [0.98, 4.63, 37.45], [7.17, 2.6, 37.27], [2.85, 2.6, 37.27], [4.72, 4.65, 37.09], [2.85, 6.66, 34.53], [0.41, 4.65, 34.27], [4.75, 4.64, 34.3], [6.61, 2.59, 34.07], [4.78, 4.67, 31.52], [2.32, 2.66, 31.38], [6.6, 2.61, 31.32], [8.45, 4.7, 30.95]], "largest_force_eV_per_A": 0.046}, "run_times": ["structure search with the learned potential PET-MAD and D3 (172 atoms): 232 s on 16 vCPUs (AMD EPYC).", "r²SCAN+rVV10 potentials and edges of a bulk crystal in our DFT code, 2 runs (2 to 4 atoms): 4 to 6 s each on 16 vCPUs (AMD EPYC, Intel Xeon).", "HSE06 band edges of a bulk crystal in our DFT code (2 atoms): 11 s on 16 vCPUs (Intel Xeon).", "HSE06 band edges of a bulk crystal in our DFT code (4 atoms): 38 s on 16 vCPUs (Intel Xeon).", "r²SCAN+rVV10 relaxation of a slab in our DFT code, 3 runs (84 to 172 atoms): 111 to 663 s each on 16 vCPUs (Intel Xeon).", "r²SCAN+rVV10 single point of a slab in our DFT code, 3 runs (84 to 172 atoms): 68 to 628 s each on 16 vCPUs (Intel Xeon)."]}